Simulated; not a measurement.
{"subject": "Diffusion of Pb along the coincidence interface of Rh(111) with Al-terminated α-Al2O3(0001)", "series": ["Solutes and the host's own atoms diffusing along the coincidence interface of Rh(111) with Al-terminated α-Al2O3(0001), in which the moving element changes", "Diffusion of Pb along interfaces of Rh (fcc), in which the liner or cap changes"], "method": "Plane-wave PAW r²SCAN, at a cutoff of 540 eV, with no spin–orbit coupling, zero-point energy, tunnelling or entropy. The periodic cell has 164 sites and one defect, 9.3 Å from its images. Its size is fixed, as are the atoms at its second interface, 15.2 Å away through the Rh and 9.7 Å on the other side. The perfect crystal's cell has 108 sites, and meshes that are about as dense. A learned potential proposed the defect's forms and the hops between them, some of several atoms at once, from 4.5 Å into the Rh, where heights are negative, to 1.0 Å beyond the interface. The guest wasn't tried on the sites of the Al2O3 or inside that, where it may lie lower. An optimiser of ours then relaxed on r²SCAN's forces the forms that might be lowest, and the forms and saddles of the lowest routes, aiming at 0.03 eV/Å, on 6 k-points and with a Gaussian smearing of 0.25 eV. Those runs had no spin. It passed by those of the host's hops that the potential, corrected by the case's DFT results, put about 0.3 eV or more under their route's top. Hops in which atoms pass from site to site in a ring round the cell were left out. Each relaxed hop was traced from end to end, in steps that move no atom by more than about 1 Å, so a short one may have no points but its ends and its top. No frequencies were calculated. Each energy is a single point on 33 k-points, with a search for lower electronic states, extrapolated from a smearing of 0.15 eV. There the program solves a few k-points and interpolates to the rest, and the search's trials take a coarser mesh. The other methods are such single points on r²SCAN's deciding structures, on 33 k-points, scaled to their own volume of Rh: PBEsol (510 eV, lengths × 0.9943) and RPBE (510 eV, lengths × 1.0142). Lengths, charges and moments are r²SCAN's. A route is a chain of hops that carries Pb on without end, at least partly along the named direction, and its migration barrier is its highest point over that defect's lowest form. A guest and its vacancy or extra atom travel together, within about half the cell's width, so routes on which they part are left out. Each activation energy counts from the lowest state in its own cell, so where the interface binds the mover it can have a higher one than the crystal and still carry more. An activation energy adds the cost of forming that defect from the lowest state of Pb in the same cell, with the host's atoms taken from or given to the perfect crystal.", "known_errors": "In random cases without a gap, a second search, twice as hard and on another potential, changed the easiest direction's value by 0.03 eV on average (2% of the mean value), and by over 0.1 eV in 4 of 32, and the other direction's by 0.02 eV on average (1% of the mean value), and by over 0.1 eV in 3 of 32. In tests, mostly of metals' grain boundaries, a new search in a cell of about twice the area changed the easiest direction's value by 0.15 eV on average (8% of the mean value), and by over 0.1 eV in 7 of 12, and the other direction's by 0.13 eV on average (6% of the mean value), and by over 0.1 eV in 3 of 11. One ordered boundary or interface at 0 K isn't a real one, which is more disordered and has many routes.", "lab_check": "This sort missed its lab check, of activation energies along wires' interfaces. Differences between liners or caps were off by 0.39 eV, or 128% of their measured size. Real liners and caps are often amorphous, and ours are crystals.", "clean_interface": {"method": "r²SCAN", "surface_cells_of_wire_and_partner": [3, 1], "angle_between_their_shortest_lattice_vectors_deg": 30.0, "wire_strain_percent": 0, "partner_principal_strains_percent": [-2.2, -2.2], "wire_thickness_A": 15.2, "partner_thickness_A": 9.7, "wire_atoms_in_a_full_layer": 12, "wire_atoms_added_at_the_interface": 0, "wires_outer_layers": [{"atoms": 12, "spacing_from_the_partners_first_layer_A": 1.94}], "pairs_across_the_interface": {"Rh-Al": {"shortest_A": 2.54, "within_3.16_A": {"pairs_per_nm2": 16.0, "mean_A": 2.54}}, "Rh-O": {"shortest_A": 2.33, "within_2.5_A": {"pairs_per_nm2": 16.0, "mean_A": 2.33}}}, "work_of_separation_J_m2": 1.43, "work_of_parting_one_layer_within_the_wire_J_m2": 4.7, "found_by": "learned potentials' searches over translations and the number of the wire's atoms, with the lowest forms relaxed in r²SCAN. The orientation and termination were chosen, and the interface was kept sharp.", "works_between_the_materials": "They're of this form in a slab with the oxide's far face bare, since a second interface raises them."}, "in_the_perfect_crystal": [{"defect": "Pb on a site", "searched": {"PET-MAD": {"starts": 5, "forms": 1}, "r²SCAN": {"forms": 1}}, "forms": [{"form": "A", "Pb": {"neighbours_A": {"Rh": [2.76, 2.76, 2.76, 2.76, 2.76, 2.76, 2.76, 2.76, 2.76, 2.76, 2.76, 2.76]}, "next_atom_beyond_those_A": 3.8, "Voronoi_volume_A3": 14.8, "from_the_nearest_Rh_site_A": 0.0, "Bader_charge_e": 0.6}, "over_the_lowest_form_eV": {"r²SCAN": 0.0}}], "lowest_form_over_the_lowest_state_of_Pb_here_eV": {"r²SCAN": 0.0, "PBEsol": 0.0, "RPBE": 0.0}}, {"defect": "Pb in place of Rh, with one Rh vacancy", "searched": {"PET-MAD": {"starts": 20, "forms": 4, "paths": 8}, "r²SCAN": {"forms": 2, "paths": 2}}, "forms": [{"form": "A", "Pb": {"neighbours_A": {"Rh": [2.68, 2.68, 2.69, 2.69, 2.76, 2.76, 2.84, 2.84, 2.84, 2.84, 2.91]}, "next_atom_beyond_those_A": 3.63, "Voronoi_volume_A3": 16.4, "from_the_nearest_Rh_site_A": 0.21, "Bader_charge_e": 0.59}, "emptiest_Rh_site_before_it_was_emptied": {"neighbours_A": {"Rh": [2.69, 2.69, 2.69, 2.69, 2.69, 2.69, 2.69, 2.69, 2.69, 2.69, 2.69, 2.69]}, "next_atom_beyond_those_A": 3.8, "Voronoi_volume_A3": 13.7}, "nearest_atom_to_that_site_now_A": 2.48, "Pb_to_that_A": 2.48, "over_the_lowest_form_eV": {"r²SCAN": 0.0}}, {"form": "B", "Pb": {"neighbours_A": {"Rh": [2.75, 2.75, 2.75, 2.75, 2.75, 2.76, 2.76, 2.76, 2.77, 2.77, 2.78, 2.78]}, "next_atom_beyond_those_A": 3.79, "Voronoi_volume_A3": 14.9, "from_the_nearest_Rh_site_A": 0.01, "Bader_charge_e": 0.59}, "emptiest_Rh_site_before_it_was_emptied": {"neighbours_A": {"Rh": [2.69, 2.69, 2.69, 2.69, 2.69, 2.69, 2.69, 2.69, 2.69, 2.69, 2.69, 2.69]}, "next_atom_beyond_those_A": 3.8, "Voronoi_volume_A3": 13.7}, "nearest_atom_to_that_site_now_A": 2.59, "Pb_to_that_A": 4.64, "over_the_lowest_form_eV": {"r²SCAN": 0.48}}], "lowest_form_over_the_lowest_state_of_Pb_here_eV": {"r²SCAN": 1.3, "PBEsol": 1.5, "RPBE": 1.2}, "main_hops": [{"hop": 1, "between_forms": ["A", "A"], "atoms_that_move_A": [["Pb", 2.28]], "Pb_at_the_top": {"neighbours_A": {"Rh": [2.53, 2.53, 2.53, 2.53]}, "next_atom_beyond_those_A": 3.0, "Voronoi_volume_A3": 18.2, "Bader_charge_e": 0.68}, "top_over_its_two_ends_eV": {"r²SCAN": [0.67, 0.67]}, "top_over_the_lowest_form_eV": {"r²SCAN": 0.67}}, {"hop": 2, "between_forms": ["A", "B"], "atoms_that_move_A": [["Rh", 2.56]], "Rh_at_the_top": {"neighbours_A": {"Rh": [2.45, 2.46, 2.47, 2.48]}, "next_atom_beyond_those_A": 2.86, "Voronoi_volume_A3": 17.3, "Bader_charge_e": 0.06}, "top_over_its_two_ends_eV": {"r²SCAN": [1.94, 1.47]}, "top_over_the_lowest_form_eV": {"r²SCAN": 1.94}}], "lowest_route_in_any_direction": {"hops_in_a_repeat": 7, "repeat_A": 2.69, "highest_hop": 2, "migration_barrier_eV": {"r²SCAN": 1.94, "PBEsol": 2.08, "RPBE": 1.8}}}, {"defect": "Pb as an interstitial, or on a site beside an interstitial Rh atom", "not_calculated": "The learned potential put this defect's forms, and any routes that it found, over 1 eV above another's."}], "at_the_interface": [{"defect": "Pb on a site", "searched": {"PET-MAD": {"starts": 20, "forms": 4}, "r²SCAN": {"forms": 1}}, "forms": [{"form": "A", "Pb": {"height_A": -0.81, "neighbours_A": {"O": [2.29], "Rh": [2.7, 2.71, 2.73, 2.74, 2.75, 2.76, 2.86, 2.89, 2.89]}, "next_atom_beyond_those_A": 3.3, "Voronoi_volume_A3": 15.2, "from_the_nearest_Rh_site_A": 0.19, "moment_muB": -0.0}, "host_atoms_well_off_their_sites": 1, "over_the_lowest_form_eV": {"r²SCAN": 0.0}}]}, {"defect": "Pb in place of Rh, with one Rh vacancy", "searched": {"PET-MAD": {"starts": 82, "forms": 56, "paths": 143}, "r²SCAN": {"forms": 7, "paths": 6, "further_tops_looked_at": 2}}, "forms": [{"form": "A", "Pb": {"height_A": -0.8, "neighbours_A": {"O": [2.29], "Rh": [2.64, 2.66, 2.81, 2.84, 2.84, 2.85, 2.85, 2.98]}, "next_atom_beyond_those_A": 3.21, "Voronoi_volume_A3": 16.6, "from_the_nearest_Rh_site_A": 0.32, "Bader_charge_e": 0.79, "moment_muB": -0.0}, "emptiest_Rh_site_before_it_was_emptied": {"height_A": -0.97, "neighbours_A": {"O": [2.33], "Al": [2.54], "Rh": [2.61, 2.61, 2.62, 2.62, 2.66, 2.67, 2.71, 2.84, 2.84]}, "next_atom_beyond_those_A": 3.47, "Voronoi_volume_A3": 13.5}, "nearest_atom_to_that_site_now_A": 2.32, "Pb_to_that_A": 2.36, "host_atoms_well_off_their_sites": 1, "over_the_lowest_form_eV": {"r²SCAN": 0.0}}, {"form": "B", "Pb": {"height_A": -0.81, "neighbours_A": {"O": [2.3], "Rh": [2.65, 2.67, 2.81, 2.82, 2.82, 2.83, 2.84, 2.96]}, "next_atom_beyond_those_A": 3.28, "Voronoi_volume_A3": 16.6, "from_the_nearest_Rh_site_A": 0.28, "Bader_charge_e": 0.78, "moment_muB": -0.0}, "emptiest_Rh_site_before_it_was_emptied": {"height_A": -0.97, "neighbours_A": {"O": [2.33], "Al": [2.54], "Rh": [2.61, 2.61, 2.62, 2.62, 2.66, 2.67, 2.71, 2.84, 2.84]}, "next_atom_beyond_those_A": 3.47, "Voronoi_volume_A3": 13.5}, "nearest_atom_to_that_site_now_A": 2.31, "Pb_to_that_A": 2.41, "host_atoms_well_off_their_sites": 1, "over_the_lowest_form_eV": {"r²SCAN": 0.02}}, {"form": "C", "Pb": {"height_A": -0.82, "neighbours_A": {"O": [2.29], "Rh": [2.63, 2.66, 2.76, 2.8, 2.82, 2.86, 2.9, 2.91]}, "next_atom_beyond_those_A": 3.34, "Voronoi_volume_A3": 16.5, "from_the_nearest_Rh_site_A": 0.18, "Bader_charge_e": 0.78, "moment_muB": -0.0}, "emptiest_Rh_site_before_it_was_emptied": {"height_A": -0.97, "neighbours_A": {"O": [2.33], "Al": [2.54], "Rh": [2.61, 2.61, 2.62, 2.62, 2.66, 2.67, 2.71, 2.84, 2.84]}, "next_atom_beyond_those_A": 3.47, "Voronoi_volume_A3": 13.5}, "nearest_atom_to_that_site_now_A": 2.36, "Pb_to_that_A": 2.52, "host_atoms_well_off_their_sites": 1, "over_the_lowest_form_eV": {"r²SCAN": 0.15}}, {"form": "D", "Pb": {"height_A": -0.95, "neighbours_A": {"O": [2.45], "Rh": [2.6, 2.62, 2.69, 2.77, 2.8, 2.91, 2.92, 3.05], "Al": [2.85]}, "next_atom_beyond_those_A": 3.31, "Voronoi_volume_A3": 16.6, "from_the_nearest_Rh_site_A": 0.26, "Bader_charge_e": 0.67, "moment_muB": -0.0}, "emptiest_Rh_site_before_it_was_emptied": {"height_A": -0.97, "neighbours_A": {"O": [2.33], "Al": [2.54], "Rh": [2.61, 2.61, 2.62, 2.62, 2.66, 2.67, 2.71, 2.84, 2.84]}, "next_atom_beyond_those_A": 3.47, "Voronoi_volume_A3": 13.5}, "nearest_atom_to_that_site_now_A": 2.36, "Pb_to_that_A": 2.36, "over_the_lowest_form_eV": {"r²SCAN": 0.98}}, {"form": "E", "Pb": {"height_A": -0.81, "neighbours_A": {"O": [2.28], "Rh": [2.7, 2.71, 2.73, 2.74, 2.75, 2.76, 2.86, 2.89, 2.89]}, "next_atom_beyond_those_A": 3.31, "Voronoi_volume_A3": 15.2, "from_the_nearest_Rh_site_A": 0.18, "moment_muB": -0.0}, "emptiest_Rh_site_before_it_was_emptied": {"height_A": -3.13, "neighbours_A": {"Rh": [2.69, 2.69, 2.69, 2.69, 2.69, 2.69, 2.69, 2.69, 2.69, 2.71, 2.71, 2.71]}, "next_atom_beyond_those_A": 3.71, "Voronoi_volume_A3": 13.8}, "nearest_atom_to_that_site_now_A": 2.59, "Pb_to_that_A": 3.87, "host_atoms_well_off_their_sites": 1, "over_the_lowest_form_eV": {"r²SCAN": 1.38}}], "main_hops": [{"hop": 1, "between_forms": ["B", "D"], "atoms_that_move_A": [["Pb", 2.16], ["Al", 1.22]], "Pb_at_the_top": {"height_A": -0.92, "neighbours_A": {"O": [2.46], "Rh": [2.57, 2.6, 2.68, 2.78, 2.84, 3.0, 3.0], "Al": [2.84]}, "next_atom_beyond_those_A": 3.18, "Voronoi_volume_A3": 17.0, "Bader_charge_e": 0.7, "moment_muB": -0.0}, "top_over_its_two_ends_eV": {"r²SCAN": [1.38, 0.42]}, "top_over_the_lowest_form_eV": {"r²SCAN": 1.4}}, {"hop": 2, "between_forms": ["E", "one that isn't listed"], "atoms_that_move_A": [["Rh", 2.58]], "Rh_at_the_top": {"height_A": -1.94, "neighbours_A": {"Rh": [2.49, 2.53, 2.53, 2.54, 2.74, 2.94, 3.0], "Al": [2.78], "Pb": [2.93]}, "next_atom_beyond_those_A": 3.43, "Voronoi_volume_A3": 16.9, "Bader_charge_e": -0.12, "moment_muB": 0.1}, "top_over_the_lowest_form_eV": {"r²SCAN": 1.92}}, {"hop": 3, "between_forms": ["E", "C"], "atoms_that_move_A": [["Rh", 2.59]], "Rh_at_the_top": {"height_A": -1.94, "neighbours_A": {"Rh": [2.49, 2.53, 2.54, 2.54, 2.74, 2.96, 2.99], "Al": [2.78], "Pb": [2.91]}, "next_atom_beyond_those_A": 3.43, "Voronoi_volume_A3": 16.9, "Bader_charge_e": -0.12, "moment_muB": 0.09}, "top_over_its_two_ends_eV": {"r²SCAN": [0.56, 1.78]}, "top_over_the_lowest_form_eV": {"r²SCAN": 1.94}}], "lowest_route_along_[-101]": {"hops_in_a_repeat": 10, "repeat_A": {"[-101]": 4.03, "[1-21]": 2.33}, "highest_hop": 3, "migration_barrier_eV": {"r²SCAN": 1.94, "PBEsol": 2.11, "RPBE": 1.8}}, "lowest_route_along_[1-21]": {"hops_in_a_repeat": 10, "repeat_A": {"[-101]": 4.03, "[1-21]": 2.33}, "highest_hop": 3, "migration_barrier_eV": {"r²SCAN": 1.94, "PBEsol": 2.11, "RPBE": 1.8}}}, {"defect": "Pb as an interstitial, or on a site beside an interstitial Rh atom", "not_calculated": "The learned potential put this defect's forms, and any routes that it found, over 1 eV above another's."}], "no_result": "These searches give no activation energy along the interface, since its energies there include the clean cell's own gain.", "run_times": ["search for forms and paths on the learned potential PET-MAD, 13 runs (107 to 164 atoms): 2 to 3,054 s each on 8 vCPUs (AMD EPYC).", "search for forms and paths on the learned potential PET-MAD, 2 runs (163 to 165 atoms): 948 to 6,890 s each on 16 vCPUs (Intel Xeon).", "force constants on the learned potential PET-MAD, from which DFT's optimiser starts, 5 runs (163 to 164 atoms): 61 to 229 s each on 8 vCPUs (AMD EPYC, Intel Xeon).", "r²SCAN relaxations of forms, paths and saddles in the DFT code, 7 runs (163 to 164 atoms): 13 to 94 s each on one H100.", "r²SCAN single point, with a search for lower electronic states, in the DFT code, 14 runs (107 to 164 atoms): 40 to 145 s each on one H100.", "PBEsol stresses of the perfect crystal, for its lattice, in the DFT code (1 atoms): 6 s on 16 vCPUs (AMD EPYC).", "PBEsol single point, with a search for lower electronic states, in the DFT code, 9 runs (107 to 164 atoms): 22 to 31 s each on one H100.", "RPBE stresses of the perfect crystal, for its lattice, in the DFT code (1 atoms): 5 s on 16 vCPUs (AMD EPYC).", "RPBE single point, with a search for lower electronic states, in the DFT code, 9 runs (107 to 164 atoms): 24 to 35 s each on one H100.", "r²SCAN single point, with a search for lower electronic states, in the DFT code, 2 runs (108 to 164 atoms): 37 to 96 s each on one H200.", "PBEsol single point, with a search for lower electronic states, in the DFT code (164 atoms): 34 s on one H200.", "RPBE single point, with a search for lower electronic states, in the DFT code (164 atoms): 40 s on one H200.", "r²SCAN relaxations of forms, paths and saddles in the DFT code, 5 runs (107 to 108 atoms): 344 to 655 s each on 8 vCPUs (AMD EPYC 9755)."]}